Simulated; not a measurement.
{"series": "Ordered monolayers: R = octyl; bare Pt(111); 4.28 molecules per nm²", "what_changes": "the head", "about": "These values are gathered from the members' own records, and the series may have further members that aren't given here. A pair of members is compared in the methods that have both. The methods disagree on it if two put it in opposite orders, each by more than any stated margin, and it's otherwise too close to tell if one is within that margin. Signs are counted likewise. A percentage is null where the mean size is within the margin. Agreement between methods doesn't show that they're right.", "quantities": [{"quantity": "the energy of the equation, per molecule, in eV", "methods_and_checks": ["Plane-wave PAW DFT in VASP 6.6.1, at 0 K with no vibrations. rev-vdW-DF2 relaxed the structures, and r²SCAN+rVV10, optB88-vdW and BEEF-vdW are single points on those. These calculations missed our marks against measured monolayers, as their changes of work function are off by 69 to 87%, mostly too negative, and their energies are unchecked. A second, harder search of 55 random layers found a packing over 0.1 eV lower for 3 of them, by up to 0.3 eV (16%). It moved their changes of work function, which depend strongly on the packing, by about 0.14 eV (12%) on average, and by up to 1.6 eV."], "members": [{"member": "R–COOH → RCOO* + ½ H₂", "rev-vdW-DF2": -0.84, "r²SCAN+rVV10": -0.97, "optB88-vdW": -1.14, "BEEF-vdW": -0.45}, {"member": "R–C≡CH → RCC* + ½ H₂", "note": "One of the face's Pt has moved by 0.9 Å under the layer, and the values include that change of the face.", "rev-vdW-DF2": -1.92, "r²SCAN+rVV10": -2.19, "optB88-vdW": -2.03, "BEEF-vdW": -1.22}, {"member": "R–NH₂ → RNH₂*", "rev-vdW-DF2": -1.62, "r²SCAN+rVV10": -1.78, "optB88-vdW": -1.86, "BEEF-vdW": -1.06}, {"member": "R–OH → RO* + ½ H₂", "rev-vdW-DF2": -0.18, "r²SCAN+rVV10": -0.24, "optB88-vdW": -0.47, "BEEF-vdW": 0.22}, {"member": "R–PO(OH)₂ → RPO₃* + H₂", "rev-vdW-DF2": -0.44, "r²SCAN+rVV10": -0.66, "optB88-vdW": -0.75, "BEEF-vdW": 0.23}, {"member": "R–PO(OH)₂ → RPO₃H* + ½ H₂", "note": "One of the face's Pt has moved by 0.9 Å under the layer, and the values include that change of the face.", "rev-vdW-DF2": -1.38, "r²SCAN+rVV10": -1.64, "optB88-vdW": -1.79, "BEEF-vdW": -0.74}, {"member": "R–SH → RS* + ½ H₂", "rev-vdW-DF2": -2.13, "r²SCAN+rVV10": -2.29, "optB88-vdW": -2.3, "BEEF-vdW": -1.55}, {"member": "R–SO₃H → RSO₃* + ½ H₂", "note": "One of the face's Pt has moved by 1.0 Å under the layer, and the values include that change of the face.", "rev-vdW-DF2": -1.08, "r²SCAN+rVV10": -1.36, "optB88-vdW": -1.5, "BEEF-vdW": -0.6}], "agreement": {"margin": 0.1, "all methods": {"on_each_member's_sign": {"agree": 6, "disagree": 2}, "on_each_pair's_order": {"agree": 25, "disagree": 0, "too_close_to_tell": 3}}, "r²SCAN+rVV10 against rev-vdW-DF2": {"on_each_member's_sign": {"agree": 8, "disagree": 0}, "on_each_pair's_order": {"agree": 27, "disagree": 0, "too_close_to_tell": 1}, "mean_difference": -0.193, "mean_absolute_difference_as_percent_of_the_mean_size": 16.1, "mean_absolute_difference_in_changes_between_members_as_percent_of_their_mean_size": 11.0}, "optB88-vdW against rev-vdW-DF2": {"on_each_member's_sign": {"agree": 8, "disagree": 0}, "on_each_pair's_order": {"agree": 27, "disagree": 0, "too_close_to_tell": 1}, "mean_difference": -0.281, "mean_absolute_difference_as_percent_of_the_mean_size": 23.5, "mean_absolute_difference_in_changes_between_members_as_percent_of_their_mean_size": 15.2}, "BEEF-vdW against rev-vdW-DF2": {"on_each_member's_sign": {"agree": 6, "disagree": 2}, "on_each_pair's_order": {"agree": 27, "disagree": 0, "too_close_to_tell": 1}, "mean_difference": 0.552, "mean_absolute_difference_as_percent_of_the_mean_size": 46.1, "mean_absolute_difference_in_changes_between_members_as_percent_of_their_mean_size": 17.0}}}, {"quantity": "the change of work function, in eV", "methods_and_checks": ["Plane-wave PAW DFT in VASP 6.6.1, at 0 K with no vibrations. rev-vdW-DF2 relaxed the structures, and r²SCAN+rVV10, optB88-vdW and BEEF-vdW are single points on those. These calculations missed our marks against measured monolayers, as their changes of work function are off by 69 to 87%, mostly too negative, and their energies are unchecked. A second, harder search of 55 random layers found a packing over 0.1 eV lower for 3 of them, by up to 0.3 eV (16%). It moved their changes of work function, which depend strongly on the packing, by about 0.14 eV (12%) on average, and by up to 1.6 eV."], "members": [{"member": "R–COOH → RCOO* + ½ H₂", "rev-vdW-DF2": -2.08, "r²SCAN+rVV10": -2.07, "optB88-vdW": -2.01, "BEEF-vdW": -1.88}, {"member": "R–C≡CH → RCC* + ½ H₂", "note": "One of the face's Pt has moved by 0.9 Å under the layer, and the values include that change of the face.", "rev-vdW-DF2": -2.2, "r²SCAN+rVV10": -2.22, "optB88-vdW": -2.15, "BEEF-vdW": -2.05}, {"member": "R–NH₂ → RNH₂*", "rev-vdW-DF2": -3.39, "r²SCAN+rVV10": -3.43, "optB88-vdW": -3.36, "BEEF-vdW": -3.3}, {"member": "R–OH → RO* + ½ H₂", "rev-vdW-DF2": -1.41, "r²SCAN+rVV10": -1.33, "optB88-vdW": -1.34, "BEEF-vdW": -1.21}, {"member": "R–PO(OH)₂ → RPO₃* + H₂", "rev-vdW-DF2": -1.58, "r²SCAN+rVV10": -1.46, "optB88-vdW": -1.51, "BEEF-vdW": -1.35}, {"member": "R–PO(OH)₂ → RPO₃H* + ½ H₂", "note": "One of the face's Pt has moved by 0.9 Å under the layer, and the values include that change of the face.", "rev-vdW-DF2": -2.25, "r²SCAN+rVV10": -2.18, "optB88-vdW": -2.2, "BEEF-vdW": -2.04}, {"member": "R–SH → RS* + ½ H₂", "rev-vdW-DF2": -2.24, "r²SCAN+rVV10": -2.21, "optB88-vdW": -2.18, "BEEF-vdW": -2.06}, {"member": "R–SO₃H → RSO₃* + ½ H₂", "note": "One of the face's Pt has moved by 1.0 Å under the layer, and the values include that change of the face.", "rev-vdW-DF2": -1.53, "r²SCAN+rVV10": -1.46, "optB88-vdW": -1.48, "BEEF-vdW": -1.32}], "agreement": {"margin": 0.3, "all methods": {"on_each_member's_sign": {"agree": 8, "disagree": 0}, "on_each_pair's_order": {"agree": 19, "disagree": 0, "too_close_to_tell": 9}}, "r²SCAN+rVV10 against rev-vdW-DF2": {"on_each_member's_sign": {"agree": 8, "disagree": 0}, "on_each_pair's_order": {"agree": 19, "disagree": 0, "too_close_to_tell": 9}, "mean_difference": 0.04, "mean_absolute_difference_as_percent_of_the_mean_size": 2.6, "mean_absolute_difference_in_changes_between_members_as_percent_of_their_mean_size": 9.4}, "optB88-vdW against rev-vdW-DF2": {"on_each_member's_sign": {"agree": 8, "disagree": 0}, "on_each_pair's_order": {"agree": 19, "disagree": 0, "too_close_to_tell": 9}, "mean_difference": 0.0563, "mean_absolute_difference_as_percent_of_the_mean_size": 2.7, "mean_absolute_difference_in_changes_between_members_as_percent_of_their_mean_size": 2.3}, "BEEF-vdW against rev-vdW-DF2": {"on_each_member's_sign": {"agree": 8, "disagree": 0}, "on_each_pair's_order": {"agree": 19, "disagree": 0, "too_close_to_tell": 9}, "mean_difference": 0.184, "mean_absolute_difference_as_percent_of_the_mean_size": 8.8, "mean_absolute_difference_in_changes_between_members_as_percent_of_their_mean_size": 7.0}}}]}